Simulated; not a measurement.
{"property": "how strain changes a point defect's energies", "host": "zircon-type HfSiO4", "formula": "HfSiO4", "defect": "Al on a site of Si paired with B on a site of Si", "symbol": "Al_Si–B_Si", "method": "Plane-wave PAW DFT, in a supercell of 180 sites with one k-point away from Γ, Gaussian smearing of 0.01 eV and no symmetry, at 0 K and without vibrations, dispersion or spin–orbit coupling. Each charge starts from its own lowest site, structure and spin, which a search of many sites, rebonded shapes and random moves had found in r²SCAN and HSE06, without strain and with an older build. HSE06 relaxed the atoms to 0.005 eV/Å without strain, and to 0.01 at each strain of the series. DD-r²SCAN, r²SCAN and HSEsol each moved the atoms again, without strain. Each method has its own lattice and elastic constants, and its cutoff's middle is 510 eV in HSE06, 570 eV in DD-r²SCAN, 570 eV in r²SCAN and 570 eV in HSEsol. DD-r²SCAN is a dielectric-dependent global hybrid on r²SCAN, whose 26.9% of exact exchange is the inverse of r²SCAN's optical permittivity. Each relaxed cell was searched for lower electronic states, with an open shell's net spin held. A strained one starts from the unstrained structure and magnetic order, so another form may come lower under strain. Dipoles come from the stress less the perfect supercell's, averaged over the defect's own symmetry. Charged formation energies have Kumagai and Oba's correction, with r²SCAN's static permittivity and its slope in the strain. Their dipoles take the band edge's own slope, in place of the program's estimated offset.", "known_error": "Against measurements, and as a share of their mean size, HSE06 missed the volumes of 12 dopants in Si, Ge, GaAs and diamond by 20% on average, the pressure shifts of 16 levels in Si, Ge, GaAs and InP by 19%, and the traceless dipoles of 6 defects in Si and diamond by 26%, with every clear sign right. Most of those levels' shifts are largely the band's own. No other host was checked, and so no oxide or nitride.", "definitions": "Strain and stress are positive in tension. The conventional cell's a lies along x and its b in the plane of x and y, and tensors are listed as xx, yy, zz, yz, xz and xy. The elastic dipole is minus the formation energy's slope in the strain, with the atoms' chemical potentials fixed. The relaxation volume is that energy's slope in the pressure, where 1 Å³ is 6.24 meV/GPa. It's the crystal's change of volume at a fixed number of sites. An atom's listed neighbours are only its nearest, and may leave out bonds that are over about a tenth longer. A charged defect's values depend on where its electrons go, and have the Fermi level tied to the valence band's top unless they name the conduction band. Where a strain splits either edge, dipoles and slopes take its mean, while the series takes the highest valence state and the lowest conduction one. Under biaxial strain the crystal is a film on the named plane with a free face, and under uniaxial stress a bar along the named direction with free sides, both by linear elasticity. Slopes are for the printed orientation under each equivalent plane or direction. The series takes at each sign the one that lowers the energy most, as if the defect could turn. Each charge is oriented and turned by itself, so the difference of two charges' printed slopes needn't be a level's. The values hold only for the printed form and its copies under the host's symmetry. Any form on an unlike site or along an unlike bond wasn't strained, though it can lie close in energy and have slopes of the other sign.", "notes": ["At the charge -2: In the search this pair lay above its separated parts at every Fermi level, so it isn't bound, and would last only while they can't move.", "By the search it can also take the charge +1, at which it wasn't strained.", "All the methods share a supercell and k-point that needn't have the host's symmetry. Where an unpaired electron has nearly equal orbitals to choose from, that can pick one or turn the dipole.", "r²SCAN has no value for the charge -1, since its spin was shared out differently."], "host_crystal": {"space_group": "I4_1/amd", "a_b_c_Å": {"HSE06": [6.591, 6.591, 5.958], "DD-r²SCAN": [6.552, 6.552, 5.937], "r²SCAN": [6.581, 6.581, 5.971], "HSEsol": [6.547, 6.547, 5.927]}, "volume_per_atom_Å3": {"HSE06": 10.78, "DD-r²SCAN": 10.62, "r²SCAN": 10.78, "HSEsol": 10.58}, "bulk_modulus_GPa": {"HSE06": 231, "DD-r²SCAN": 248, "r²SCAN": 235, "HSEsol": 244}, "elastic_constants_in_HSE06_GPa": {"C11": 438, "C12": 66, "C13": 155, "C33": 507, "C44": 116, "C66": 53}, "band_gap_eV": {"HSE06": 7.24, "DD-r²SCAN": 8.67, "r²SCAN": 5.99, "HSEsol": 7.25}, "gap_under_pressure_meV_per_GPa": {"HSE06": 24.6, "DD-r²SCAN": 24.3, "r²SCAN": 24.8, "HSEsol": 22.5}, "dipole_to_add_per_unit_charge_for_the_conduction_band_in_HSE06_eV": [5.8, 5.8, 5.3, 0.0, 0.0, 0.0]}, "states": [{"charge": 0, "net_spin_μB": 0, "structure_in_HSE06": {"point_group_within_0.1_Å": "m", "in_words": "One Al has 4 O at 1.72 to 1.73 Å, and lies on a site of Si, which in the perfect crystal has 4 neighbours at a mean 1.62 Å. One B has 4 O at 1.38 to 1.52 Å, and lies 0.37 Å from a site of Si, which in the perfect crystal has 4 neighbours at a mean 1.62 Å. The host's other largest moves are O by 0.52 Å and O by 0.44 Å.", "nearest_atoms_Å": ["B 0.00 1.64 -0.56", "Al 0.00 -1.64 0.56", "O 1.15 1.62 0.20", "O -1.15 1.62 0.20", "O 0.00 2.42 -1.86", "O 0.00 0.93 -1.90", "O 0.00 -0.42 1.77", "O 0.01 -2.92 1.72", "O -1.23 -1.61 -0.66", "O 1.23 -1.61 -0.66"]}, "Bader_charges_and_volumes_in_HSE06": "Al +2.56 e and 3.4 Å³; B +2.43 e and 1.3 Å³; the perfect host's Hf +2.85 e and 9.4 Å³; the perfect host's O -1.54 e and 13.1 Å³; the perfect host's Si +3.30 e and 2.8 Å³", "elastic_dipole_eV": {"HSE06": [-2.4, 9.9, 10.1, 0.2, 0.0, 0.0], "DD-r²SCAN": [-2.6, 9.0, 10.3, 0.2, 0.0, 0.0], "r²SCAN": [-2.3, 8.3, 9.5, 0.2, 0.0, 0.0], "HSEsol": [-2.6, 8.9, 10.0, 0.2, 0.0, 0.0]}, "relaxation_volume_Å3": {"HSE06": 3.6, "DD-r²SCAN": 3.1, "r²SCAN": 3.1, "HSEsol": 3.1}, "slopes_of_the_formation_energy": {"meV_per_%_of_biaxial_strain": {"(0 0 1)": {"HSE06": -13, "DD-r²SCAN": -2, "r²SCAN": -1, "HSEsol": -1}}, "meV_per_%_of_strain_under_uniaxial_stress": {"[1 0 0]": {"HSE06": 59, "DD-r²SCAN": 61, "r²SCAN": 56, "HSEsol": 60}, "[0 1 0]": {"HSE06": -71, "DD-r²SCAN": -62, "r²SCAN": -56, "HSEsol": -61}}}}, {"charge": -1, "net_spin_μB": 1, "structure_in_HSE06": {"point_group_within_0.04_Å": "m", "in_words": "One Al has 4 O at 1.72 to 1.73 Å, and lies on a site of Si, which in the perfect crystal has 4 neighbours at a mean 1.62 Å. One B has 3 O at 1.45 to 1.46 Å and 1 O at 1.62 Å, and lies 0.19 Å from a site of Si, which in the perfect crystal has 4 neighbours at a mean 1.62 Å. The largest moments, in μB, are 0.79 on O.", "nearest_atoms_Å": ["B 0.00 1.73 -0.69", "Al 0.00 -1.73 0.69", "O 1.14 1.63 0.19", "O -1.14 1.63 0.19", "O 0.00 2.72 -1.77", "O 0.00 0.43 -1.67", "O 0.00 -0.47 1.87", "O 0.00 -2.99 1.87", "O -1.25 -1.75 -0.50", "O 1.25 -1.75 -0.49"]}, "Bader_charges_and_volumes_in_HSE06": "Al +2.56 e and 3.4 Å³; B +2.42 e and 1.3 Å³", "elastic_dipole_eV": {"HSE06": [-4.0, 2.0, -0.8, 1.0, 0.0, 0.0], "DD-r²SCAN": [-4.3, 2.8, -0.2, 1.4, 0.0, 0.0], "HSEsol": [-4.2, 1.3, -1.4, 0.8, 0.0, 0.0]}, "relaxation_volume_Å3": {"HSE06": -0.7, "DD-r²SCAN": -0.4, "HSEsol": -0.9}, "relaxation_volume_with_the_Fermi_level_at_the_conduction_band_Å3": {"HSE06": -4.6, "DD-r²SCAN": -4.3, "HSEsol": -4.5}, "slopes_of_the_formation_energy": {"meV_per_%_of_biaxial_strain": {"(0 0 1)": {"HSE06": 15, "DD-r²SCAN": 13, "HSEsol": 20}}, "meV_per_%_of_strain_under_uniaxial_stress": {"[1 0 0]": {"HSE06": 38, "DD-r²SCAN": 44, "HSEsol": 38}, "[0 1 0]": {"HSE06": -24, "DD-r²SCAN": -31, "HSEsol": -19}}}}, {"charge": -2, "net_spin_μB": 0, "structure_in_HSE06": {"point_group_within_0.1_Å": "m", "in_words": "One Al has 4 O at 1.72 to 1.73 Å, and lies on a site of Si, which in the perfect crystal has 4 neighbours at a mean 1.62 Å. One B has 4 O at 1.50 to 1.51 Å, and lies on a site of Si, which in the perfect crystal has 4 neighbours at a mean 1.62 Å.", "nearest_atoms_Å": ["B 0.00 1.65 -0.74", "Al 0.00 -1.65 0.74", "O 1.14 1.65 0.23", "O 0.00 0.53 -1.73", "O -1.14 1.65 0.23", "O 0.00 2.80 -1.72", "O -1.26 -1.66 -0.43", "O 0.00 -0.41 1.93", "O 1.26 -1.66 -0.43", "O 0.00 -2.91 1.92"]}, "Bader_charges_and_volumes_in_HSE06": "Al +2.56 e and 3.4 Å³; B +2.42 e and 1.3 Å³", "elastic_dipole_eV": {"HSE06": [-1.7, -1.5, 1.5, -0.1, 0.0, 0.0], "DD-r²SCAN": [-1.9, -1.6, 1.5, -0.1, 0.0, 0.0], "r²SCAN": [-1.7, -1.5, 1.6, -0.1, 0.0, 0.0], "HSEsol": [-2.2, -2.0, 1.1, -0.1, 0.0, 0.0]}, "relaxation_volume_Å3": {"HSE06": -0.7, "DD-r²SCAN": -0.7, "r²SCAN": -0.6, "HSEsol": -0.9}, "relaxation_volume_with_the_Fermi_level_at_the_conduction_band_Å3": {"HSE06": -8.5, "DD-r²SCAN": -8.4, "r²SCAN": -8.6, "HSEsol": -8.1}, "slopes_of_the_formation_energy": {"meV_per_%_of_biaxial_strain": {"(0 0 1)": {"HSE06": 42, "DD-r²SCAN": 44, "r²SCAN": 42, "HSEsol": 48}}, "meV_per_%_of_strain_under_uniaxial_stress": {"[1 0 0]": {"HSE06": 21, "DD-r²SCAN": 22, "r²SCAN": 21, "HSEsol": 24}, "[0 1 0]": {"HSE06": 19, "DD-r²SCAN": 20, "r²SCAN": 19, "HSEsol": 22}}}}], "levels": [{"transition": "(0/-1)", "above_the_valence_band_eV": {"HSE06": 1.34, "DD-r²SCAN": 1.75, "HSEsol": 1.33}, "growth_of_its_distance_from_the_valence_band_meV_per_GPa": {"HSE06": -26, "DD-r²SCAN": -22, "HSEsol": -25}, "growth_of_its_distance_from_the_conduction_band_meV_per_GPa": {"HSE06": 51, "DD-r²SCAN": 46, "HSEsol": 48}}, {"transition": "(-1/-2)", "above_the_valence_band_eV": {"HSE06": 1.46, "DD-r²SCAN": 2.28, "HSEsol": 1.4}, "growth_of_its_distance_from_the_valence_band_meV_per_GPa": {"HSE06": 0, "DD-r²SCAN": -2, "HSEsol": 0}, "growth_of_its_distance_from_the_conduction_band_meV_per_GPa": {"HSE06": 25, "DD-r²SCAN": 26, "HSEsol": 22}}], "agreement_of_the_methods": "Each of the defect's volumes and slopes has 3 to 4 methods. Of the 17 that aren't close to zero, they agree on every sign, and their range is a median 14% of the largest size. They agree on the order of the charges' volumes.", "series_in_HSE06": {"hydrostatic_pressure": {"volume_change_%": [-1.5, 0.0, 1.5], "pressure_GPa": [3.61, 0.0, -3.33], "band_gap_eV": [7.323, 7.238, 7.152], "charge_0": {"change_in_formation_energy_meV": [70, 0, -84], "mean_distance_from_Al_to_its_4_nearest_O_Å": [1.721, 1.729, 1.737], "mean_distance_from_B_to_its_4_nearest_O_Å": [1.443, 1.447, 1.451]}, "charge_-1": {"change_in_formation_energy_meV": [-19, 0, 9], "mean_distance_from_Al_to_its_4_nearest_O_Å": [1.716, 1.724, 1.733], "mean_distance_from_B_to_its_4_nearest_O_Å": [1.488, 1.495, 1.502]}, "charge_-2": {"change_in_formation_energy_meV": [-20, 0, 7], "mean_distance_from_Al_to_its_4_nearest_O_Å": [1.714, 1.722, 1.73], "mean_distance_from_B_to_its_4_nearest_O_Å": [1.496, 1.502, 1.509]}, "(0/-1)_above_the_valence_band_eV": [1.25, 1.34, 1.432], "(-1/-2)_above_the_valence_band_eV": [1.463, 1.464, 1.462]}, "biaxial_strain_on_(0 0 1)": {"strain_%": [-2.0, -1.0, 0.0, 1.0, 2.0], "stress_GPa": [-9.11, -4.33, 0.0, 3.88, 7.31], "volume_change_per_unit_strain": 1.39, "band_gap_eV": [7.374, 7.32, 7.238, 7.15, 7.062], "rise_of_the_valence_top_beyond_its_mean_slope_meV": [-2, 1, 0, 5, 11], "charge_0": {"change_in_formation_energy_meV": [-33, -1, 0, -26, -74], "mean_distance_from_Al_to_its_4_nearest_O_Å": [1.72, 1.725, 1.729, 1.732, 1.736], "mean_distance_from_B_to_its_4_nearest_O_Å": [1.443, 1.445, 1.447, 1.449, 1.45]}, "charge_-1": {"change_in_formation_energy_meV": [-58, -24, 0, 3, -10], "mean_distance_from_Al_to_its_4_nearest_O_Å": [1.715, 1.72, 1.724, 1.728, 1.732], "mean_distance_from_B_to_its_4_nearest_O_Å": [1.486, 1.491, 1.495, 1.498, 1.499]}, "charge_-2": {"change_in_formation_energy_meV": [-116, -53, 0, 22, 24], "mean_distance_from_Al_to_its_4_nearest_O_Å": [1.712, 1.717, 1.722, 1.726, 1.73], "mean_distance_from_B_to_its_4_nearest_O_Å": [1.492, 1.498, 1.502, 1.506, 1.509]}, "(0/-1)_above_the_valence_band_eV": [1.314, 1.317, 1.34, 1.368, 1.403], "(-1/-2)_above_the_valence_band_eV": [1.406, 1.434, 1.464, 1.483, 1.498]}, "uniaxial_stress_along_[1 0 0]_unless_another_is_named": {"strain_%": [-1.0, 0.0, 1.0], "stress_GPa": [-4.05, 0.0, 3.74], "volume_change_per_unit_strain": 0.66, "band_gap_eV": [7.277, 7.238, 7.197], "charge_0": {"direction": ["[1 0 0]", null, "[0 1 0]"], "change_in_formation_energy_meV": [-61, 0, -82], "mean_distance_from_Al_to_its_4_nearest_O_Å": [1.727, 1.729, 1.731], "mean_distance_from_B_to_its_4_nearest_O_Å": [1.444, 1.447, 1.446]}, "charge_-1": {"direction": ["[1 0 0]", null, "[0 1 0]"], "change_in_formation_energy_meV": [-42, 0, -30], "mean_distance_from_Al_to_its_4_nearest_O_Å": [1.722, 1.724, 1.726], "mean_distance_from_B_to_its_4_nearest_O_Å": [1.494, 1.495, 1.497]}, "charge_-2": {"direction": ["[1 0 0]", null, "[0 1 0]"], "change_in_formation_energy_meV": [-26, 0, 11], "mean_distance_from_Al_to_its_4_nearest_O_Å": [1.719, 1.722, 1.724], "mean_distance_from_B_to_its_4_nearest_O_Å": [1.5, 1.502, 1.504]}, "(0/-1)_above_the_valence_band_eV": [1.358, 1.34, 1.391], "(-1/-2)_above_the_valence_band_eV": [1.481, 1.464, 1.504]}}, "run_times": ["HSE06 relaxation and search for lower states of the perfect supercell, in the DFT code (180 atoms): 38 s on one H200.", "HSE06 relaxation and search for lower states, in the DFT code, 3 runs (180 atoms): 43 to 73 s each on one H100.", "HSE06 relaxations and searches for lower states under strain of the perfect supercell, in the DFT code, 4 runs (180 atoms): 69 to 143 s each on one H200.", "HSE06 relaxations and searches for lower states under strain, in the DFT code, 3 runs (180 atoms): 283 to 324 s each on one H100.", "DD-r²SCAN relaxation and search for lower states of the perfect supercell, in the DFT code (180 atoms): 55 s on one H200.", "DD-r²SCAN relaxation and search for lower states, in the DFT code, 3 runs (180 atoms): 66 to 74 s each on one H100.", "r²SCAN relaxation and search for lower states of the perfect supercell, in the DFT code (180 atoms): 201 s on 16 vCPUs (AMD EPYC).", "r²SCAN relaxation and search for lower states, in the DFT code, 3 runs (180 atoms): 276 to 587 s each on 16 vCPUs (AMD EPYC 9755, Intel Xeon 6975P-C).", "HSEsol relaxation and search for lower states of the perfect supercell, in the DFT code (180 atoms): 69 s on one H100.", "HSEsol relaxation and search for lower states, in the DFT code, 3 runs (180 atoms): 57 to 64 s each on one H100."]}